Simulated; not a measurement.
{"series": "Single impacts of an atom at 25 eV on bare Si(100), with buckled dimers (p(2×2)), along the normal, aimed at point 1 of an evenly scattered sequence", "what_changes": "the projectile", "about": "These values are gathered from the members' own records, and the series may have further members that aren't given here. A pair of members is compared in the methods that have both. The methods disagree on it if two put it in opposite orders, each by more than any stated margin, and it's otherwise too close to tell if one is within that margin. Signs are counted likewise. A percentage is null where the mean size is within the margin. Agreement between methods doesn't show that they're right.", "quantities": [{"quantity": "the share of its energy that the projectile takes away, in %", "methods_and_checks": ["Each value is from one trajectory of a neutral atom into a slab at rest, by Born–Oppenheimer dynamics in VASP in the functional that is named. It hasn't been checked against measurements. The periodic cells are small, which can change what leaves and the damage. Such cells were tested against much larger ones with Ar, on a learned potential. Where either cell lost an atom off its top, both lost as many in about 70%. The counts of broken bonds differed by 28% of their mean. Bonds are judged by distance."]}, {"quantity": "the projectile's greatest depth beneath the host's highest atom, in Å", "methods_and_checks": ["Each value is from one trajectory of a neutral atom into a slab at rest, by Born–Oppenheimer dynamics in VASP in the functional that is named. It hasn't been checked against measurements."]}, {"quantity": "the greatest kinetic energy of any of the slab's atoms, in eV", "methods_and_checks": ["Each value is from one trajectory of a neutral atom into a slab at rest, by Born–Oppenheimer dynamics in VASP in the functional that is named. It hasn't been checked against measurements."]}, {"quantity": "the potential energy at the step with the greatest force on the projectile, in eV", "methods_and_checks": ["Single points in VASP on structures from one r²SCAN trajectory for each member, counted from the slab at rest and the projectile far away. All the methods share those structures, and what an impact leaves is partly chance, so their agreement doesn't make a jump between members a trend. No such energy has been checked against a measurement."], "agreement": {"margin": 0.2, "all methods": {"on_each_pair's_order": {"agree": 51, "disagree": 0, "too_close_to_tell": 4}}, "r²SCAN+rVV10 against r²SCAN": {"on_each_pair's_order": {"agree": 53, "disagree": 0, "too_close_to_tell": 2}, "mean_difference": -0.126}, "PBEsol against r²SCAN": {"on_each_pair's_order": {"agree": 52, "disagree": 0, "too_close_to_tell": 3}, "mean_difference": -0.665, "mean_absolute_difference_as_percent_of_the_mean_size": 7.7}, "RPBE against r²SCAN": {"on_each_pair's_order": {"agree": 52, "disagree": 0, "too_close_to_tell": 3}, "mean_difference": 0.424, "mean_absolute_difference_as_percent_of_the_mean_size": 4.9}}}, {"quantity": "the lasting energy of the relaxed slab and of all that left it, in eV"}]}